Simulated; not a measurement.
{"formula": "La2B5", "space_group": "P2_1/c", "property": "magnetic ground state among collinear orders", "method": {"name": "r²SCAN", "program": "dft", "known_error": "On metals with no moment on V to Ni or in an f shell in our tests, it told rightly whether a magnet has a net moment or is an antiferromagnet in 4 of 7, gave moments to 7 of 18 that have no magnetic order, and made weak magnets' moments several times too large. Its competing phases and elements may have used any of our builds. Put on one zero, their energies agreed within 0.13 meV per atom in nine of ten, but about one magnetic run in fifty ended in another state."}, "notes": ["The polarisation is averaged over about 0.1 eV."], "caution": "Some of these results are doubtful; see the notes after them.", "values": {"magnetic_order": "ferromagnetic", "kind_of_order_is_decided_in_this_method": false, "net_moment_μB_per_formula_unit": 0.23, "magnetisation_T": 0.027, "spin_polarisation_at_fermi_level_percent": 16, "list_of_orders": [{"order": "parallel spins", "energy_meV_per_magnetic_atom": 0}, {"order": "no moments", "energy_meV_per_magnetic_atom": 5.4}]}, "structure": {"cell": {"a": 7.366, "b": 7.413, "c": 7.443, "beta": 99.18}, "sites": [["La", "4e", 0.2357, 0.1868, 0.1409], ["La", "4e", 0.2357, 0.6811, 0.27], ["B", "4e", 0.0868, 0.5014, 0.9455], ["B", "4e", 0.3211, 0.5005, 0.972], ["B", "4e", 0.4978, 0.5404, 0.83], ["B", "4e", 0.4988, 0.1697, 0.4589], ["B", "4e", 0.4998, 0.5949, 0.5948]], "relaxed_in": "r²SCAN", "starting_structure": "a guess, made by putting other elements into another crystal's structure, and relaxing or resizing it with learned potentials"}, "ground_state": {"method": "r²SCAN", "program": "dft", "energy_above_hull_meV_per_atom": 14}, "notes_on_the_results": {"notes": ["By their coarse meshes of k-points, the list's energies can be several meV off.", "The magnetic order is undecided, since a rougher run with opposed spins, which are slight within the atomic spheres, ended near or below parallel spins and wasn't followed up. The values are for the lowest of the other states. The moment lies between the atoms. DFT often gives a metal weak moments that the real one lacks, so this one's may not be real.", "No state is clearly lower than this one, of those found from eight collinear starts. The list's distances and energies, per La, are from rougher runs with fewer k-points, on the structure relaxed from parallel spins. With the two compared states relaxed and with the full k-points, the best other state lies 4.2 meV per La higher. Most of the moment lies outside the spheres of the atoms that count as magnetic, so these energies aren't couplings between those atoms' spins. One rougher run, whose opposed spins are slight within the atomic spheres, ended 1.2 meV per La above parallel spins, and isn't counted among the other states. So parallel spins may lead by less or not at all."]}}